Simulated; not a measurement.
{"series": "Local modes of Si_Y–v_O in bixbyite Y₂O₃, by charge", "what_changes": "the charge", "about": "These values are gathered from the members' own records, and the series may have further members that aren't given here. A pair of members is compared in the methods that have both. The methods disagree on it if two put it in opposite orders, each by more than any stated margin, and it's otherwise too close to tell if one is within that margin. Signs are counted likewise. A percentage is null where the mean size is within the margin. Agreement between methods doesn't show that they're right.", "quantities": [{"quantity": "the harmonic wavenumber of the highest local vibrational mode of the defect's light atoms and their neighbours, in cm⁻¹", "methods_and_checks": ["Plane-wave PAW DFT in VASP, by finite displacements, in cells of 64 to 224 sites. Each method relaxes the defect itself, on one fixed lattice. A mode counts as local only outside the host's phonon bands, so a defect with none may still vibrate faster than one whose mode lies in a gap between them. Another method's value is for the mode that is highest in r²SCAN, though it may not be that method's own highest. It's r²SCAN's value times their ratio, which may be from a smaller cell or fewer k-points. A small v is a vacancy. For modes of heavier atoms, r²SCAN passed a check against 45 measured lines in semiconductors, with none in an oxide. It found no mode for one. Its harmonic values of the rest were 2.0% off on average and 9% at worst, and its changes between defects in one host were 8% off, with the right sign in 269 of the 270 that were over 3%. HSE06 was about 2% off, and PBEsol and RPBE 3 to 4% too low."], "members": [{"member": "-3", "note": "In r²SCAN it lies 15% above the host's phonon bands. The light atom with the largest share is Si (19%), which is nearest to O at 1.77 Å and Y at 2.83 Å.", "r²SCAN": 714.0, "HSE06": 721.0, "PBEsol": 693.0, "RPBE": 704.0}, {"member": "-1", "note": "In r²SCAN it lies 15% above the host's phonon bands. The light atom with the largest share is Si (32%), which is nearest to O at 1.72 Å and O at 1.73 Å.", "r²SCAN": 713.0, "HSE06": 718.0, "PBEsol": 680.0, "RPBE": 686.0}, {"member": "+1", "note": "In r²SCAN it lies 11% above the host's phonon bands. The light atom with the largest share is Si (29%), which is nearest to O at 1.73 Å and O at 1.73 Å.", "r²SCAN": 689.0, "HSE06": 694.0, "PBEsol": 653.0, "RPBE": 657.0}, {"member": "+2", "note": "In r²SCAN it lies 27% above the host's phonon bands. The light atom with the largest share is Si (44%), which is nearest to O at 1.68 Å and O at 1.68 Å.", "r²SCAN": 789.0, "HSE06": 799.0, "PBEsol": 763.0, "RPBE": 767.0}, {"member": "+3", "note": "In r²SCAN it lies 32% above the host's phonon bands. The light atom with the largest share is Si (45%), which is nearest to O at 1.67 Å and O at 1.67 Å.", "r²SCAN": 816.0, "HSE06": 824.0, "PBEsol": 789.0, "RPBE": 792.0}], "agreement": {"margin": 10.0, "all methods": {"on_each_member's_sign": {"agree": 5, "disagree": 0}, "on_each_pair's_order": {"agree": 9, "disagree": 0, "too_close_to_tell": 1}}, "HSE06 against r²SCAN": {"on_each_member's_sign": {"agree": 5, "disagree": 0}, "on_each_pair's_order": {"agree": 9, "disagree": 0, "too_close_to_tell": 1}, "mean_difference": 7.0, "mean_absolute_difference_as_percent_of_the_mean_size": 0.9, "mean_absolute_difference_in_changes_between_members_as_percent_of_their_mean_size": 3.9}, "PBEsol against r²SCAN": {"on_each_member's_sign": {"agree": 5, "disagree": 0}, "on_each_pair's_order": {"agree": 9, "disagree": 0, "too_close_to_tell": 1}, "mean_difference": -28.6, "mean_absolute_difference_as_percent_of_the_mean_size": 3.8, "mean_absolute_difference_in_changes_between_members_as_percent_of_their_mean_size": 11.2}, "RPBE against r²SCAN": {"on_each_member's_sign": {"agree": 5, "disagree": 0}, "on_each_pair's_order": {"agree": 9, "disagree": 0, "too_close_to_tell": 1}, "mean_difference": -23.0, "mean_absolute_difference_as_percent_of_the_mean_size": 3.1, "mean_absolute_difference_in_changes_between_members_as_percent_of_their_mean_size": 14.8}}}]}